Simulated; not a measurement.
{"material": "C2/m As₂Te₃(001) on P-1 In₄Sn₃O₁₂(001)", "family": "junctions of semiconductors and insulators", "design": {"substrate": "In4Sn3O12", "film": "As2Te3", "fit": 1}, "method": "One abrupt interface between two stoichiometric slabs in vacuum, at 0 K, with the film strained to the substrate. Indices are on the axes of each space group's standard setting. Each crystal was relaxed beforehand in r²SCAN+rVV10 in VASP. The learned potential PET-MAD ranked its faces and endings, and with D3 chose the arrangement, and but for magnetic metals and some other magnets set the film's thinning and inner displacements and each slab's far face, which DFT holds as they are. r²SCAN+rVV10 in our DFT code (PAW, 480 eV, dipole correction) relaxed up to 6 Å on each side of the interface, and the same atoms of each slab alone, for up to three pairs of endings. The values are those of the pair with the highest work of separation less the cost of its two cuts, which is the potential's less what the bare slabs gain in DFT. Band edges are those of the unstrained bulk crystals in HSE06, plus any spin–orbit shift from r²SCAN in VASP, lined up by the atoms' potentials in each slab's middle, and followed to the interface along any field there.", "check_against_measurements": {"summary": "The valence offsets were compared with published measurements on 103 pairs, whatever face was measured, and the conduction offsets on 40, many of them derived from measured gaps. They were 0.91 and 0.93 eV off (root mean square). Half of the valence offsets were within 0.38 eV, but 19 missed by over 1 eV, and the worst by 3.9 eV. Sorted afterwards, those with a face that is said to be made neutral by a partly filled plane, or with a warning of a field, did no better than predicting no change, and those with a gap of over 6 eV were about 1.2 eV off. The work and the dipole are unchecked. About a fifth of the library was added after this comparison: most of its magnets, ordered alloys and semimetals, every crystal of over 24 atoms, and those with Pr, Nd or a noble gas.", "properties": {"valence offset": {"bar": "missed, with a mean error in a change of 0.92 eV, against a bar of 0.35 and 1.76 for predicting no change", "least_change_taken_as_resolved": "0.95 eV"}, "conduction offset": {"bar": "missed, with a mean error in a change of 0.70 eV, against a bar of 0.35 and 1.42 for predicting no change", "least_change_taken_as_resolved": "0.95 eV"}}}, "known_limit": "Our DFT code often warns that a k-mesh, which is shifted off Γ, lacks the crystal's symmetry. For 107 bulk crystals with that warning, the HSE06 gaps were within 0.1 eV of VASP's. Its effect on the slabs is untested.", "warnings": ["Spin–orbit coupling may close or invert As₂Te₃'s gap, which these edges don't allow for, so they may be out by a few tenths of an eV.", "Only those faces of In₄Sn₃O₁₂ that have small cells were tried, so it may have one of lower energy.", "In₄Sn₃O₁₂ is an ordered cell, which stands for a crystal whose mixed atoms are usually disordered.", "Nothing tests how far the two crystals would react in time, or whether this interface could be grown. Other faces, endings or oxygen contents can give very different values."], "caution": "Some of these results are doubtful; see the notes after them.", "substrate": {"formula": "In4Sn3O12", "space_group": "P-1", "lattice_lengths_A": [6.178, 6.266, 12.492], "face": "(001)", "cells_in_the_ending": 1, "outer_planes_before_relaxing": "InO₂, SnO at 0.7 Å, O at 1.5 Å, InO at 1.9 Å", "on_the_relaxed_bare_face": "each element's outermost atom lies at a depth of 0.0 Å for O, 0.4 Å for In and 1.2 Å for Sn", "hse06_gap_eV": 2.78, "r2scan_rvv10_gap_without_spin_orbit_coupling_eV": 1.78, "spin_orbit_coupling_included": true, "bare_ionisation_energy_eV": 8.27, "bare_electron_affinity_eV": 5.49}, "film": {"formula": "As2Te3", "space_group": "C2/m", "lattice_lengths_A": [14.653, 4.022, 10.022], "face": "(001)", "cells_in_the_ending": 1, "outer_planes_before_relaxing": "As, Te at 1.0 Å, Te at 1.5 Å, As at 3.0 Å", "on_the_relaxed_bare_face": "each element's outermost atom lies at a depth of 0.0 Å for As and 0.8 Å for Te", "note": "The lattice lengths are the unstrained crystal's, and the bare levels the strained film's.", "hse06_gap_eV": 0.67, "r2scan_rvv10_gap_without_spin_orbit_coupling_eV": 0.57, "spin_orbit_coupling_included": true, "bare_ionisation_energy_eV": 4.88, "bare_electron_affinity_eV": 4.21}, "fit": "4 cells of As₂Te₃(001) on 3 of In₄Sn₃O₁₂(001), with [010] along [110], in 114.6 Å² and 348 atoms; the film is strained by +0.3% and −3.1% in the plane and +0.7% along its normal", "values": {"valence_offset_eV": 2.97, "conduction_offset_eV": 0.85, "work_of_separation_J_per_m2": 0.65, "shortest_distance_across_A": 1.79, "interface_dipole_eV": -0.42, "alignment": "a broken gap (type III), with the lower conduction edge in In₄Sn₃O₁₂ and the higher valence edge in As₂Te₃"}, "standard_errors": {"valence_offset_eV": 0.2, "conduction_offset_eV": 0.2, "interface_dipole_eV": 0.2}, "definitions": {"valence_offset_eV": "The film's valence edge less the substrate's.", "conduction_offset_eV": "The film's conduction edge less the substrate's.", "work_of_separation_J_per_m2": "The energy to part the interface into two relaxed slabs, with the film still strained.", "shortest_distance_across_A": "The shortest distance between an atom of the substrate and one of the film.", "interface_dipole_eV": "How far joining raises the film's levels against the substrate's, from where a common vacuum level puts them.", "standard_errors": "Rough allowances for tied endings, a field in a slab, charge in r²SCAN's bands or a semimetal's gap on the k-mesh. They aren't statistical, and leave out the method's own error."}, "search": ["the learned potential PET-MAD, with D3's dispersion, relaxed 48 placings of 3 pairs of endings, and has a work of separation of 0.79 J/m² for this one", "In₄Sn₃O₁₂ ends, before relaxing and in one cell of its face, in InO₂, SnO at 0.7 Å, O at 1.5 Å, InO at 1.9 Å", "As₂Te₃ ends, before relaxing and in one cell of its face, in As, Te at 1.0 Å, Te at 1.5 Å, As at 3.0 Å"], "other_endings": ["in the same DFT with In₄Sn₃O₁₂ ending in InO, O at 0.5 Å, SnO at 1.3 Å, InO₂ at 1.9 Å (the cut goes through a plane of InO₂, and leaves it partly filled, with InO), which ranks 0.02 J/m² behind: valence offset +2.93 eV, conduction offset +0.82 eV, dipole −0.70 eV and work of separation 0.61 J/m², with a bare ionisation energy of 8.51 eV for In₄Sn₃O₁₂ and As–O nearest across (its joined cell's furthest atom, of Te, moved 1.08 Å; less sure, for a field in a slab and charge in r²SCAN's own bands)", "in the same DFT with In₄Sn₃O₁₂ ending in SnO₂, InO at 0.6 Å, O at 1.4 Å, InO at 1.9 Å, which ranks 0.05 J/m² behind: valence offset +2.78 eV, conduction offset +0.66 eV, dipole −0.51 eV and work of separation 0.47 J/m², with a bare ionisation energy of 8.17 eV for In₄Sn₃O₁₂ and As–O nearest across (its joined cell's furthest atom, of Te, moved 0.85 Å; less sure, for charge in r²SCAN's own bands)"], "bonding": "shortest distance across 1.79 Å (As–O, the film's atom first); contacts within 1.17 times their covalent radii and 0.7 Å of both atoms' shortest: As–O 2.6 per nm² at 1.79–1.86 Å, As–In 0.9 per nm² at 2.70 Å, As–Sn 0.9 per nm² at 2.91 Å, Te–In 1.7 per nm² at 2.92–2.94 Å, Te–Sn 0.9 per nm² at 3.01 Å", "structure": {"cell_A": [[5.167, 6.184, 0.0], [-13.366, 6.184, 0.0], [0.0, 0.0, 67.2]], "symbols": "O O In Sn O O In O O Sn O O In O In O Sn O O O O Sn O In O In O O Sn O O In O O Sn In O O O O In Sn O O In O O Sn O O In O In O Sn O O O O Sn O In O In O O Sn O O In O O Sn In O O O O In Sn O O In O O Sn O O In O In O Sn O O O O Sn O In O In O O Sn O O In O O Sn In O O O O In Sn O O In O O Sn O O In O In O Sn O O O O Sn O In O In O O Sn O O In O O Sn In O O O O In Sn O O In O O Sn O O In O In O Sn O O O O Sn O In O In O O Sn O O In O O Sn In O O O O In Sn O O In O O Sn O O In O In O Sn O O O O Sn O In O In O O Sn O O In O O Sn In O O As Te Te As Te Te As Te Te As As Te Te As Te Te As Te Te As As Te Te As Te Te As Te Te As As Te Te As Te Te As Te Te As As Te Te As Te Te As Te Te As As Te Te As Te Te As Te Te As As Te Te As Te Te As Te Te As As Te Te As Te Te As Te Te As As Te Te As Te Te As Te Te As As Te Te As Te Te As Te Te As As Te Te As Te Te As Te Te As As Te Te As Te Te As Te Te As", "substrate_atoms": 228, "positions_from_the_learned_potential_A": [[-7.91, 5.15, 6.62], [-5.38, 6.7, 6.87], [-9.64, 6.0, 7.0], [-5.27, 8.49, 7.79], [-3.28, 8.29, 7.42], [-5.72, 10.42, 7.94], [-7.7, 11.65, 8.23], [-6.82, 7.69, 8.81], [-9.06, 6.16, 9.09], [-2.54, 8.14, 9.33], [-7.37, 3.92, 9.69], [-4.52, 8.65, 9.79], [-4.85, 10.8, 10.09], [-11.84, 5.73, 10.3], [-5.87, 7.65, 11.16], [-1.85, 7.93, 11.26], [-7.81, 10.61, 11.63], [-8.79, 5.1, 11.75], [-5.97, 9.77, 11.79], [-4.33, 7.72, 12.74], [-6.66, 6.21, 12.79], [-2.49, 6.87, 12.89], [-7.43, 3.45, 13.34], [-4.44, 9.8, 13.4], [-9.83, 5.56, 14.17], [-5.51, 6.76, 14.48], [-5.78, 8.9, 14.75], [-1.88, 7.4, 14.82], [-7.69, 9.38, 15.26], [-7.47, 11.39, 15.64], [-3.45, 9.75, 15.88], [-8.81, 5.77, 16.07], [-4.48, 7.01, 16.39], [-6.87, 9.11, 17.14], [-4.79, 8.86, 17.2], [-11.94, 5.59, 17.68], [-10.05, 4.69, 17.86], [-1.66, 6.21, 17.86], [-5.54, 7.51, 18.75], [-3.33, 9.03, 18.76], [-1.44, 8.13, 18.94], [-8.59, 4.86, 19.42], [-7.51, 10.79, 19.47], [-2.72, 6.71, 20.22], [-4.57, 7.95, 20.54], [-4.76, 10.16, 20.73], [-6.92, 8.52, 20.98], [-6.7, 10.53, 21.36], [-5.32, 6.32, 21.8], [-7.59, 4.83, 21.87], [-1.69, 6.97, 22.13], [-3.55, 8.16, 22.44], [-3.77, 10.1, 23.21], [-5.95, 10.27, 23.28], [-4.7, 6.85, 23.72], [-6.71, 7.51, 23.82], [-9.05, 6.0, 23.87], [-7.43, 3.96, 24.89], [-4.58, 8.62, 24.89], [-6.58, 9.29, 24.96], [-11.52, 5.85, 25.41], [-7.51, 6.05, 25.44], [-1.57, 8.01, 26.36], [-3.42, 9.13, 26.58], [-8.85, 5.12, 26.92], [-5.96, 9.82, 26.93], [-10.81, 5.62, 27.32], [-4.43, 7.62, 27.68], [-12.69, 5.96, 27.9], [-6.63, 8.19, 28.2], [-2.56, 9.46, 28.74], [-10.06, 5.64, 29.28], [-8.08, 5.24, 28.94], [-3.63, 7.7, 29.72], [-1.69, 7.02, 29.76], [-5.45, 8.72, 30.0], [-8.92, 11.33, 6.62], [-11.56, 6.7, 6.87], [2.72, 6.0, 7.0], [1.92, 2.3, 7.79], [-9.46, 8.29, 7.42], [1.47, 4.24, 7.94], [-0.52, 5.46, 8.23], [0.37, 1.51, 8.81], [3.3, 6.16, 9.09], [-8.71, 8.14, 9.33], [-8.38, 10.11, 9.69], [-10.7, 8.65, 9.79], [2.34, 4.61, 10.09], [0.51, 5.73, 10.3], [-12.05, 7.65, 11.16], [-8.03, 7.93, 11.26], [-0.62, 4.43, 11.63], [3.56, 5.1, 11.75], [1.22, 3.58, 11.79], [-10.5, 7.72, 12.74], [-12.84, 6.21, 12.79], [-8.67, 6.87, 12.89], [-8.44, 9.63, 13.34], [2.75, 3.62, 13.4], [2.53, 5.56, 14.17], [-11.69, 6.76, 14.48], [1.41, 2.71, 14.75], [-8.06, 7.4, 14.82], [-0.5, 3.19, 15.26], [-0.28, 5.2, 15.64], [-9.63, 9.75, 15.88], [3.54, 5.77, 16.07], [-10.65, 7.01, 16.39], [0.32, 2.93, 17.14], [-10.96, 8.86, 17.2], [0.42, 5.59, 17.68], [2.31, 4.69, 17.86], [-7.84, 6.21, 17.86], [-11.72, 7.51, 18.75], [-9.51, 9.03, 18.76], [-7.62, 8.13, 18.94], [3.76, 4.86, 19.42], [-0.33, 4.61, 19.47], [-8.9, 6.71, 20.22], [-10.74, 7.95, 20.54], [2.43, 3.97, 20.73], [0.27, 2.34, 20.98], [0.49, 4.35, 21.36], [-11.49, 6.32, 21.8], [-8.61, 11.01, 21.87], [-7.87, 6.97, 22.13], [-9.73, 8.16, 22.44], [-9.95, 10.1, 23.21], [1.24, 4.09, 23.28], [-10.88, 6.85, 23.72], [0.48, 1.33, 23.82], [3.3, 6.0, 23.87], [-8.43, 10.15, 24.89], [-10.77, 8.64, 24.87], [0.59, 3.11, 24.94], [0.83, 5.81, 25.34], [4.84, 6.05, 25.44], [-7.71, 7.97, 26.28], [-9.56, 9.11, 26.52], [3.5, 5.12, 26.96], [1.15, 3.63, 26.89], [1.53, 5.59, 27.23], [-10.62, 7.65, 27.64], [-0.32, 6.04, 27.78], [0.45, 1.97, 28.16], [-8.61, 9.42, 28.48], [2.16, 5.17, 29.26], [-9.04, 11.33, 28.97], [-9.79, 7.87, 29.65], [-7.82, 7.11, 29.71], [1.58, 2.58, 29.86], [-1.73, 5.15, 6.62], [0.8, 6.7, 6.87], [-3.46, 6.0, 7.0], [-4.26, 2.3, 7.79], [-2.27, 2.1, 7.42], [-4.71, 4.24, 7.94], [-6.69, 5.46, 8.23], [-0.64, 7.69, 8.81], [-2.88, 6.16, 9.09], [-1.52, 1.96, 9.33], [-1.19, 3.92, 9.69], [-3.51, 2.46, 9.79], [-3.84, 4.61, 10.09], [-5.67, 5.73, 10.3], [0.3, 7.65, 11.16], [-0.84, 1.75, 11.26], [-6.8, 4.43, 11.63], [-2.62, 5.1, 11.75], [-4.96, 3.58, 11.79], [-3.31, 1.54, 12.74], [-0.49, 6.21, 12.79], [-1.48, 0.69, 12.89], [-1.25, 3.45, 13.34], [-3.43, 3.62, 13.4], [-3.65, 5.56, 14.17], [0.67, 6.76, 14.48], [-4.77, 2.71, 14.75], [-0.87, 1.21, 14.82], [-6.68, 3.19, 15.26], [-6.45, 5.2, 15.64], [-2.44, 3.56, 15.88], [-2.63, 5.77, 16.07], [1.7, 7.01, 16.39], [-5.86, 2.93, 17.14], [-3.77, 2.67, 17.2], [-5.76, 5.59, 17.68], [-3.87, 4.69, 17.86], [4.52, 6.21, 17.86], [0.64, 7.51, 18.75], [-2.32, 2.85, 18.76], [-0.43, 1.95, 18.94], [-2.41, 4.86, 19.42], [-6.5, 4.61, 19.47], [3.46, 6.71, 20.22], [-3.55, 1.77, 20.54], [-3.75, 3.97, 20.73], [-0.74, 8.52, 20.98], [-5.68, 4.35, 21.36], [0.86, 6.32, 21.8], [-1.42, 4.83, 21.87], [-0.68, 0.78, 22.13], [-2.54, 1.98, 22.44], [-2.76, 3.92, 23.21], [-4.93, 4.09, 23.28], [1.47, 6.85, 23.72], [-0.53, 7.51, 23.82], [-2.87, 6.0, 23.87], [-1.26, 3.96, 24.88], [-3.59, 2.43, 24.86], [-5.58, 3.12, 24.97], [-5.33, 5.82, 25.39], [-1.33, 6.1, 25.42], [-0.57, 1.78, 26.27], [-2.41, 2.94, 26.51], [-2.68, 5.15, 26.83], [-4.91, 3.59, 26.91], [-4.65, 5.58, 27.3], [1.92, 7.53, 27.63], [-6.54, 5.93, 27.83], [-0.48, 8.26, 28.34], [-1.45, 3.36, 28.62], [-3.86, 5.48, 29.21], [-1.88, 5.29, 28.78], [-2.69, 1.88, 29.66], [-0.9, 0.87, 29.57], [-4.53, 2.51, 29.99], [0.22, 5.54, 60.58], [-8.36, 10.22, 59.78], [2.29, 6.42, 59.12], [-9.06, 8.21, 57.79], [2.41, 3.63, 56.66], [-7.02, 9.12, 56.01], [-8.92, 10.74, 54.89], [2.45, 6.31, 53.42], [-9.54, 8.64, 52.95], [1.99, 4.05, 51.93], [-7.2, 9.25, 50.65], [-9.04, 10.83, 49.64], [1.6, 6.99, 49.15], [-9.66, 8.76, 47.69], [1.8, 4.19, 46.57], [-7.62, 9.63, 45.96], [3.85, 5.07, 44.83], [1.85, 6.82, 43.36], [-10.14, 9.16, 42.89], [1.39, 4.56, 41.87], [-7.79, 9.76, 40.59], [3.73, 5.16, 39.58], [-8.26, 7.5, 39.09], [-10.26, 9.27, 37.63], [1.3, 4.92, 36.66], [-8.18, 10.14, 35.94], [3.16, 5.82, 34.79], [1.28, 7.13, 33.2], [-9.46, 10.04, 31.66], [1.47, 4.18, 30.63], [-2.37, 2.45, 60.58], [-10.94, 7.13, 59.78], [-0.29, 3.33, 59.12], [-6.47, 11.3, 57.79], [-0.17, 0.54, 56.66], [-9.61, 6.02, 56.01], [-11.5, 7.65, 54.89], [-0.14, 3.21, 53.42], [-6.96, 11.74, 52.95], [-0.59, 0.95, 51.93], [-9.78, 6.16, 50.65], [-11.63, 7.74, 49.64], [-0.99, 3.9, 49.15], [-12.25, 5.67, 47.69], [-0.78, 1.09, 46.57], [-10.2, 6.54, 45.96], [1.27, 1.98, 44.83], [-0.73, 3.73, 43.36], [-12.72, 6.06, 42.89], [-1.19, 1.47, 41.87], [-10.38, 6.67, 40.59], [1.14, 2.07, 39.58], [-5.68, 10.6, 39.09], [-12.84, 6.18, 37.63], [-1.41, 1.64, 36.47], [-10.89, 7.12, 35.94], [0.49, 2.71, 34.87], [-1.41, 4.54, 33.62], [0.14, 0.88, 32.88], [-1.91, 2.38, 32.27], [-6.47, 8.63, 60.58], [-1.67, 7.13, 59.78], [-4.39, 9.52, 59.12], [-2.37, 5.12, 57.79], [-4.27, 6.72, 56.66], [-0.34, 6.02, 56.01], [-2.24, 7.65, 54.89], [-4.24, 9.4, 53.42], [-2.86, 5.55, 52.95], [-4.69, 7.14, 51.93], [-0.52, 6.16, 50.65], [-2.36, 7.74, 49.64], [-5.09, 10.08, 49.15], [-2.98, 5.67, 47.69], [-4.88, 7.28, 46.57], [-0.93, 6.54, 45.96], [-2.83, 8.16, 44.83], [-4.83, 9.91, 43.36], [-3.45, 6.06, 42.89], [-5.29, 7.65, 41.87], [-1.11, 6.67, 40.59], [-2.96, 8.25, 39.58], [-1.58, 4.41, 39.09], [-3.58, 6.18, 37.63], [-5.5, 7.74, 36.49], [-1.56, 7.08, 35.88], [-3.46, 8.62, 34.61], [-5.49, 10.46, 33.14], [-4.27, 6.76, 32.51], [-6.25, 8.34, 31.61], [-9.05, 5.54, 60.58], [-4.26, 4.04, 59.78], [-6.98, 6.42, 59.12], [0.21, 8.21, 57.79], [-6.85, 3.63, 56.66], [-2.92, 2.93, 56.01], [-4.82, 4.55, 54.89], [-6.82, 6.31, 53.42], [-0.27, 8.64, 52.95], [-7.28, 4.05, 51.93], [-3.1, 3.07, 50.65], [-4.94, 4.65, 49.64], [-7.67, 6.99, 49.15], [-5.56, 2.58, 47.69], [-7.47, 4.19, 46.57], [-3.52, 3.45, 45.96], [-5.41, 5.07, 44.83], [-7.42, 6.82, 43.36], [-6.04, 2.97, 42.89], [-7.87, 4.56, 41.87], [-3.7, 3.58, 40.59], [-5.54, 5.16, 39.58], [1.0, 7.5, 39.09], [-6.16, 3.09, 37.63], [-8.05, 4.64, 36.45], [-4.12, 3.94, 35.97], [-6.12, 5.51, 34.75], [-8.28, 6.99, 33.57], [-6.55, 3.34, 32.83], [-8.41, 4.96, 31.96]], "relaxed_positions_A": [[-7.91, 5.15, 6.62], [-5.38, 6.7, 6.87], [-9.64, 6.0, 7.0], [-5.27, 8.49, 7.79], [-3.28, 8.29, 7.42], [-5.72, 10.42, 7.94], [-7.7, 11.65, 8.23], [-6.82, 7.69, 8.81], [-9.06, 6.16, 9.09], [-2.54, 8.14, 9.33], [-7.37, 3.92, 9.69], [-4.52, 8.65, 9.79], [-4.85, 10.8, 10.09], [-11.84, 5.73, 10.3], [-5.87, 7.65, 11.16], [-1.85, 7.93, 11.26], [-7.81, 10.61, 11.63], [-8.79, 5.1, 11.75], [-5.97, 9.77, 11.79], [-4.33, 7.72, 12.74], [-6.66, 6.21, 12.79], [-2.49, 6.87, 12.89], [-7.43, 3.45, 13.34], [-4.44, 9.8, 13.4], [-9.83, 5.56, 14.17], [-5.51, 6.76, 14.48], [-5.78, 8.9, 14.75], [-1.88, 7.4, 14.82], [-7.69, 9.38, 15.26], [-7.47, 11.39, 15.64], [-3.45, 9.75, 15.88], [-8.81, 5.77, 16.07], [-4.48, 7.01, 16.39], [-6.87, 9.11, 17.14], [-4.79, 8.86, 17.2], [-11.94, 5.59, 17.68], [-10.05, 4.69, 17.86], [-1.66, 6.21, 17.86], [-5.54, 7.51, 18.75], [-3.33, 9.03, 18.76], [-1.44, 8.13, 18.94], [-8.59, 4.86, 19.42], [-7.51, 10.79, 19.47], [-2.72, 6.71, 20.22], [-4.57, 7.95, 20.54], [-4.76, 10.16, 20.73], [-6.92, 8.52, 20.98], [-6.7, 10.53, 21.36], [-5.32, 6.32, 21.8], [-7.59, 4.83, 21.87], [-1.69, 6.97, 22.13], [-3.55, 8.16, 22.44], [-3.77, 10.1, 23.21], [-5.95, 10.27, 23.28], [-4.7, 6.85, 23.72], [-6.71, 7.51, 23.82], [-9.05, 6.0, 23.87], [-7.43, 3.96, 24.86], [-4.58, 8.62, 24.88], [-6.58, 9.28, 24.97], [-11.51, 5.84, 25.39], [-7.51, 6.03, 25.49], [-1.58, 8.01, 26.32], [-3.44, 9.12, 26.6], [-8.87, 5.1, 26.93], [-5.97, 9.81, 26.91], [-10.81, 5.61, 27.33], [-4.46, 7.59, 27.66], [-12.72, 5.93, 27.82], [-6.64, 8.19, 28.21], [-2.57, 9.41, 28.69], [-10.09, 5.63, 29.27], [-8.08, 5.2, 29.04], [-3.64, 7.69, 29.75], [-1.68, 7.0, 29.73], [-5.46, 8.78, 29.94], [-8.92, 11.33, 6.62], [-11.56, 6.7, 6.87], [2.72, 6.0, 7.0], [1.92, 2.3, 7.79], [-9.46, 8.29, 7.42], [1.47, 4.24, 7.94], [-0.52, 5.46, 8.23], [0.37, 1.51, 8.81], [3.3, 6.16, 9.09], [-8.71, 8.14, 9.33], [-8.38, 10.11, 9.69], [-10.7, 8.65, 9.79], [2.34, 4.61, 10.09], [0.51, 5.73, 10.3], [-12.05, 7.65, 11.16], [-8.03, 7.93, 11.26], [-0.62, 4.43, 11.63], [3.56, 5.1, 11.75], [1.22, 3.58, 11.79], [-10.5, 7.72, 12.74], [-12.84, 6.21, 12.79], [-8.67, 6.87, 12.89], [-8.44, 9.63, 13.34], [2.75, 3.62, 13.4], [2.53, 5.56, 14.17], [-11.69, 6.76, 14.48], [1.41, 2.71, 14.75], [-8.06, 7.4, 14.82], [-0.5, 3.19, 15.26], [-0.28, 5.2, 15.64], [-9.63, 9.75, 15.88], [3.54, 5.77, 16.07], [-10.65, 7.01, 16.39], [0.32, 2.93, 17.14], [-10.96, 8.86, 17.2], [0.42, 5.59, 17.68], [2.31, 4.69, 17.86], [-7.84, 6.21, 17.86], [-11.72, 7.51, 18.75], [-9.51, 9.03, 18.76], [-7.62, 8.13, 18.94], [3.76, 4.86, 19.42], [-0.33, 4.61, 19.47], [-8.9, 6.71, 20.22], [-10.74, 7.95, 20.54], [2.43, 3.97, 20.73], [0.27, 2.34, 20.98], [0.49, 4.35, 21.36], [-11.49, 6.32, 21.8], [-8.61, 11.01, 21.87], [-7.87, 6.97, 22.13], [-9.73, 8.16, 22.44], [-9.95, 10.1, 23.21], [1.24, 4.09, 23.28], [-10.88, 6.85, 23.72], [0.48, 1.33, 23.82], [3.3, 6.0, 23.87], [-8.43, 10.14, 24.86], [-10.77, 8.64, 24.85], [0.58, 3.11, 24.95], [0.84, 5.81, 25.33], [4.85, 6.03, 25.48], [-7.71, 7.96, 26.27], [-9.57, 9.11, 26.52], [3.48, 5.11, 26.93], [1.13, 3.63, 26.88], [1.52, 5.6, 27.23], [-10.65, 7.65, 27.62], [-0.36, 6.03, 27.71], [0.43, 1.96, 28.16], [-8.63, 9.41, 28.45], [2.15, 5.17, 29.24], [-9.05, 11.32, 28.96], [-9.82, 7.85, 29.65], [-7.84, 7.13, 29.66], [1.55, 2.58, 29.84], [-1.73, 5.15, 6.62], [0.8, 6.7, 6.87], [-3.46, 6.0, 7.0], [-4.26, 2.3, 7.79], [-2.27, 2.1, 7.42], [-4.71, 4.24, 7.94], [-6.69, 5.46, 8.23], [-0.64, 7.69, 8.81], [-2.88, 6.16, 9.09], [-1.52, 1.96, 9.33], [-1.19, 3.92, 9.69], [-3.51, 2.46, 9.79], [-3.84, 4.61, 10.09], [-5.67, 5.73, 10.3], [0.3, 7.65, 11.16], [-0.84, 1.75, 11.26], [-6.8, 4.43, 11.63], [-2.62, 5.1, 11.75], [-4.96, 3.58, 11.79], [-3.31, 1.54, 12.74], [-0.49, 6.21, 12.79], [-1.48, 0.69, 12.89], [-1.25, 3.45, 13.34], [-3.43, 3.62, 13.4], [-3.65, 5.56, 14.17], [0.67, 6.76, 14.48], [-4.77, 2.71, 14.75], [-0.87, 1.21, 14.82], [-6.68, 3.19, 15.26], [-6.45, 5.2, 15.64], [-2.44, 3.56, 15.88], [-2.63, 5.77, 16.07], [1.7, 7.01, 16.39], [-5.86, 2.93, 17.14], [-3.77, 2.67, 17.2], [-5.76, 5.59, 17.68], [-3.87, 4.69, 17.86], [4.52, 6.21, 17.86], [0.64, 7.51, 18.75], [-2.32, 2.85, 18.76], [-0.43, 1.95, 18.94], [-2.41, 4.86, 19.42], [-6.5, 4.61, 19.47], [3.46, 6.71, 20.22], [-3.55, 1.77, 20.54], [-3.75, 3.97, 20.73], [-0.74, 8.52, 20.98], [-5.68, 4.35, 21.36], [0.86, 6.32, 21.8], [-1.42, 4.83, 21.87], [-0.68, 0.78, 22.13], [-2.54, 1.98, 22.44], [-2.76, 3.92, 23.21], [-4.93, 4.09, 23.28], [1.47, 6.85, 23.72], [-0.53, 7.51, 23.82], [-2.87, 6.0, 23.87], [-1.26, 3.96, 24.85], [-3.58, 2.43, 24.85], [-5.59, 3.11, 24.98], [-5.33, 5.81, 25.38], [-1.33, 6.09, 25.46], [-0.58, 1.79, 26.25], [-2.43, 2.93, 26.53], [-2.7, 5.13, 26.82], [-4.91, 3.58, 26.89], [-4.67, 5.56, 27.32], [1.91, 7.53, 27.64], [-6.57, 5.88, 27.81], [-0.53, 8.27, 28.34], [-1.46, 3.35, 28.6], [-3.86, 5.47, 29.2], [-1.89, 5.27, 28.78], [-2.71, 1.89, 29.71], [-0.91, 0.86, 29.51], [-4.55, 2.6, 29.92], [0.21, 5.58, 60.58], [-8.36, 10.26, 59.78], [2.29, 6.47, 59.12], [-9.06, 8.25, 57.79], [2.41, 3.67, 56.66], [-7.03, 9.16, 56.01], [-8.92, 10.78, 54.89], [2.44, 6.35, 53.42], [-9.54, 8.68, 52.95], [1.99, 4.09, 51.93], [-7.2, 9.29, 50.65], [-9.05, 10.88, 49.64], [1.59, 7.03, 49.15], [-9.67, 8.8, 47.69], [1.8, 4.23, 46.57], [-7.62, 9.67, 45.96], [3.85, 5.11, 44.83], [1.85, 6.86, 43.36], [-10.14, 9.2, 42.89], [1.39, 4.6, 41.87], [-7.8, 9.81, 40.59], [3.72, 5.2, 39.58], [-8.27, 7.55, 39.09], [-10.26, 9.32, 37.63], [1.24, 4.9, 36.64], [-8.22, 10.21, 35.92], [3.15, 5.83, 34.87], [1.2, 7.08, 33.23], [-9.47, 9.99, 31.63], [1.47, 4.18, 30.63], [-2.37, 2.49, 60.58], [-10.94, 7.17, 59.78], [-0.3, 3.37, 59.12], [-6.48, 11.34, 57.79], [-0.17, 0.58, 56.66], [-9.61, 6.07, 56.01], [-11.51, 7.69, 54.89], [-0.14, 3.26, 53.42], [-6.96, 11.78, 52.95], [-0.6, 1.0, 51.93], [-9.79, 6.2, 50.65], [-11.63, 7.78, 49.64], [-0.99, 3.94, 49.15], [-12.25, 5.71, 47.69], [-0.79, 1.14, 46.57], [-10.2, 6.58, 45.96], [1.27, 2.02, 44.83], [-0.74, 3.77, 43.36], [-12.72, 6.11, 42.89], [-1.19, 1.51, 41.87], [-10.38, 6.71, 40.59], [1.14, 2.11, 39.58], [-5.68, 10.64, 39.09], [-12.85, 6.22, 37.63], [-1.42, 1.7, 36.54], [-10.89, 7.18, 35.91], [0.49, 2.67, 34.84], [-1.37, 4.52, 33.46], [0.1, 0.78, 32.9], [-1.95, 2.31, 32.28], [-6.47, 8.67, 60.58], [-1.68, 7.17, 59.78], [-4.4, 9.56, 59.12], [-2.38, 5.16, 57.79], [-4.27, 6.76, 56.66], [-0.34, 6.07, 56.01], [-2.24, 7.69, 54.89], [-4.24, 9.44, 53.42], [-2.86, 5.59, 52.95], [-4.7, 7.18, 51.93], [-0.52, 6.2, 50.65], [-2.36, 7.78, 49.64], [-5.09, 10.13, 49.15], [-2.98, 5.71, 47.69], [-4.89, 7.32, 46.57], [-0.94, 6.58, 45.96], [-2.83, 8.2, 44.83], [-4.84, 9.95, 43.36], [-3.46, 6.11, 42.89], [-5.29, 7.69, 41.87], [-1.12, 6.71, 40.59], [-2.96, 8.3, 39.58], [-1.58, 4.45, 39.09], [-3.58, 6.22, 37.63], [-5.51, 7.78, 36.42], [-1.57, 7.12, 35.88], [-3.39, 8.66, 34.61], [-5.43, 10.55, 33.1], [-4.32, 6.81, 32.45], [-6.26, 8.46, 31.6], [-9.05, 5.58, 60.58], [-4.26, 4.08, 59.78], [-6.98, 6.47, 59.12], [0.21, 8.25, 57.79], [-6.86, 3.67, 56.66], [-2.93, 2.98, 56.01], [-4.82, 4.6, 54.89], [-6.82, 6.35, 53.42], [-0.28, 8.68, 52.95], [-7.28, 4.09, 51.93], [-3.1, 3.11, 50.65], [-4.95, 4.69, 49.64], [-7.67, 7.03, 49.15], [-5.57, 2.62, 47.69], [-7.47, 4.23, 46.57], [-3.52, 3.49, 45.96], [-5.42, 5.11, 44.83], [-7.42, 6.86, 43.36], [-6.04, 3.01, 42.89], [-7.88, 4.6, 41.87], [-3.7, 3.62, 40.59], [-5.54, 5.2, 39.58], [1.0, 7.55, 39.09], [-6.16, 3.13, 37.63], [-8.08, 4.67, 36.43], [-4.12, 3.99, 35.95], [-6.12, 5.53, 34.79], [-8.26, 7.05, 33.55], [-6.46, 3.34, 32.85], [-8.3, 4.95, 31.94]], "largest_force_eV_per_A": 0.041}, "notes_on_the_results": {"warnings": ["The slab of In₄Sn₃O₁₂ carries a field, by which its levels are put 0.14 eV lower at the interface than in its middle. The values are less sure for that.", "In r²SCAN's narrower gaps the two crystals' bands overlap, so charge that passes between them may make the offsets too small.", "The joined cell has rearranged, moving an atom of Te in As₂Te₃ by 1.8 Å, and another search could end elsewhere.", "The crystals have begun to react or mix, and the values include that. These atoms have lost at least half of their shortest bonds to their own crystal, and are bonded to the other: 1 Te of As₂Te₃ (from As to In) and 1 As of As₂Te₃ (from Te to O)."]}, "run_times": ["structure search with the learned potential PET-MAD and D3 (348 atoms): 2,045 s on 16 vCPUs (AMD EPYC).", "r²SCAN+rVV10 potentials and edges of a bulk crystal in our DFT code, 2 runs (10 to 38 atoms): 6 to 14 s each on 16 vCPUs (AMD EPYC).", "HSE06 band edges of a bulk crystal in our DFT code (38 atoms): 17 s on 60 vCPUs (AMD EPYC).", "HSE06 band edges of a bulk crystal in our DFT code (10 atoms): 19 s on 16 vCPUs (AMD EPYC).", "r²SCAN+rVV10 relaxation of a slab in our DFT code, 6 runs (120 to 348 atoms): 357 to 2,594 s each on 16 vCPUs (AMD EPYC).", "r²SCAN+rVV10 single point of a slab in our DFT code, 3 runs (348 atoms): 629 to 932 s each on 60 vCPUs (Intel Xeon).", "r²SCAN+rVV10 single point of a slab in our DFT code, 4 runs (120 to 228 atoms): 247 to 483 s each on 16 vCPUs (AMD EPYC, Intel Xeon).", "r²SCAN+rVV10 relaxation of a slab in our DFT code (348 atoms): 1,601 s on 60 vCPUs (Intel Xeon).", "r²SCAN+rVV10 relaxation of a slab in our DFT code, with no result as it stopped with an error, 2 runs: 414 to 557 s each on 16 vCPUs (AMD EPYC, Intel Xeon)."]}